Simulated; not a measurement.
{"series": "Pairs of Cl on a site of O with a defect on a site of Al in α-Al2O3, at the charge -2", "what_changes": "the partner", "about": "These values are gathered from the members' own records, and the series may have further members that aren't given here. A pair of members is compared in the methods that have both. The methods disagree on it if two put it in opposite orders, each by more than any stated margin, and it's otherwise too close to tell if one is within that margin. Signs are counted likewise. A percentage is null where the mean size is within the margin. Agreement between methods doesn't show that they're right.", "quantities": [{"quantity": "the relaxation volume with the Fermi level tied to the valence band's edge, in Å³", "methods_and_checks": ["Plane-wave PAW DFT, from supercells' stresses, with each method on its own lattice. Against measurements, and as a share of their mean size, HSE06 missed the volumes of 12 dopants in Si, Ge, GaAs and diamond by 20% on average, the pressure shifts of 16 levels in Si, Ge, GaAs and InP by 19%, and the traceless dipoles of 6 defects in Si and diamond by 26%, with every clear sign right. Most of those levels' shifts are largely the band's own. No other host was checked, and so no oxide or nitride."], "members": [{"member": "Ge on a site of Al", "HSE06": 30.7, "DD-r²SCAN": 30.2, "r²SCAN": 30.8}, {"member": "a vacancy of Al", "HSE06": 11.3, "DD-r²SCAN": 11.1, "r²SCAN": 11.1}], "agreement": {"margin": 0.7, "all methods": {"on_each_member's_sign": {"agree": 2, "disagree": 0}, "on_each_pair's_order": {"agree": 1, "disagree": 0}}, "DD-r²SCAN against HSE06": {"on_each_member's_sign": {"agree": 2, "disagree": 0}, "on_each_pair's_order": {"agree": 1, "disagree": 0}, "mean_difference": -0.35, "mean_absolute_difference_as_percent_of_the_mean_size": 1.7, "mean_absolute_difference_in_changes_between_members_as_percent_of_their_mean_size": 1.5}, "r²SCAN against HSE06": {"on_each_member's_sign": {"agree": 2, "disagree": 0}, "on_each_pair's_order": {"agree": 1, "disagree": 0}, "mean_difference": -0.05, "mean_absolute_difference_as_percent_of_the_mean_size": 0.7, "mean_absolute_difference_in_changes_between_members_as_percent_of_their_mean_size": 1.5}}}]}